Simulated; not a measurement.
{"what": "One Ar atom of 50 eV hits a free monolayer of h-BN, along the normal, as an ion from a plasma would", "aimed_at": "a point 0.1 Å from the highest B atom", "series": "Other records change one of the energy, the projectile, the angle, the aim and the surface.", "method": "Born–Oppenheimer dynamics on r²SCAN forces from plane-wave PAW DFT in VASP, at a cutoff of 400 eV, with the PAW files B_GW, N_GW_new and Ar_GW, the Γ point, Gaussian smearing of 0.08 eV and no dipole correction. Our script moved the atoms by velocity Verlet, with a varying time step. The slab was relaxed in r²SCAN, to forces of 0.01 eV/Å, and starts at rest, with no thermal or zero-point motion. The Ar arrives as a neutral atom with 50 eV far from the surface, and stands for an ion that has been neutralised on its way in. Atoms over 8.1 Å to the side of the first contact have a weak friction, which takes up what would have spread sideways, unless the projectile has touched them or they're off their sites. Spin-polarised states are tried as atoms come loose. They're also tried every 70 steps while a bond is broken. If a trial's state is lower, and the atom or group that gains the moment is loose, that gets the difference back as motion, having been pulled back by too high a state. Otherwise the difference is lost. Whatever comes clear of the slab is taken out of the cell, and its energy is corrected for the rest of its way by calculating it and the slab apart. The run ends 60 fs after the last atom had 1 eV or was on its way out, or at a limit of time or steps. It goes on for up to 510 fs after the hardest collision while a halogen, or a projectile heavier than He, is driven in and most of the energy is potential, since it may then rebound. If a bond has changed, or the slab has gained or lost an atom, it's then relaxed with its back held, which is a sudden quench.", "surface": "The sheet has the bulk crystal's lattice, and hangs free. The cell is B₇₅N₇₅, over 406 Å², and 0.0 Å thick.", "known_errors": "This is one trajectory, and no yield or mean. The first collision changes smoothly with the aim and the energy, but what leaves and what damage stays can change wholly with a shift of a few tenths of an Å, as a real surface's vibrations would bring. The surface is undamaged, where one under a plasma is soon disordered. The electrons stay in their ground state, so an ion's neutralisation energy and any heating of the electrons are left out. Along the part of its path that lies no more than 1 Å outside the slab, Lindhard and Scharff's formula puts the projectile's loss to them at 0.6 eV (1% of its energy), which is only a rough guide for so slow an atom, and ignores the slab's gap, which should lessen it. The usual cells' sizes and frictions were tested with the learned potential NEP89 and a ZBL repulsion, on 780 impacts of Ar at 25 to 75 eV on 13 surfaces, against cells of about 800 to 1,500 atoms, which for the amorphous ones were wider but no deeper. The projectile's fate was the same in 97%, and the energy that it kept differed by a mean 0.4% of the impact's. Where either cell lost an atom off its top, both lost as many in about 70%. The counts of broken bonds differed by 28% of their mean. The sheet has no substrate, which would stiffen it, and could catch or send back what passes through. This sort of impact hasn't been checked against measurements.", "depths": "Depths count down from the host's top, which is the highest atom of its own elements in the slab at rest, outside any loose molecule, and are negative above that. Bonds are judged by distance.", "first_atoms_near_the_line_of_flight_in_r²SCAN": [{"atom": "B", "depth_Å": 0.0, "off_the_line_by_Å": 0.1, "bonded_to": "3 N", "its_shortest_bond_Å": 1.44, "Bader_charge_e": 2.22}, {"atom": "N", "depth_Å": 0.0, "off_the_line_by_Å": 1.38, "bonded_to": "3 B", "its_shortest_bond_Å": 1.44, "Bader_charge_e": -2.21}, {"atom": "N", "depth_Å": 0.0, "off_the_line_by_Å": 1.41, "bonded_to": "3 B", "its_shortest_bond_Å": 1.44, "Bader_charge_e": -2.22}, {"atom": "N", "depth_Å": 0.0, "off_the_line_by_Å": 1.54, "bonded_to": "3 B", "its_shortest_bond_Å": 1.44, "Bader_charge_e": -2.22}], "the_hardest_collision": {"about": "The step with the greatest force on the projectile, before anything had left. Its potential energy counts from the slab at rest and the projectile far away, and is a single point in each method on r²SCAN's structures.", "fs": 17.4, "depth_Å": -1.04, "nearest_atom": "B", "distance_Å": 1.22, "r²SCAN_force_eV_per_Å": 66.4, "the_projectile's_kinetic_energy_eV": 21.35, "potential_energy_eV": {"r²SCAN": 21.88, "r²SCAN+rVV10": 21.74, "PBEsol": 20.73, "RPBE": 22.21}, "the_methods'_spread": "1.48 eV, which is 3% of the impact's energy"}, "afterwards": {"about": "The slab was relaxed in r²SCAN to forces of 0.05 eV/Å, which can leave a few tenths of an eV of strain. The lasting energy is that of this slab, and of each atom or group that was taken out, relaxed and at rest, over the untouched slab's and the free projectile's. The other methods' are single points on r²SCAN's structures. One k-point couples the damage to its periodic images, so each method's value includes +0.00 eV, by which a shifted 2×2 mesh changes r²SCAN's on the same structures. Places are given less the layer's own drift and ripples.", "lasting_energy_eV (negative is downhill)": {"r²SCAN": 16.3, "r²SCAN+rVV10": 16.38, "PBEsol": 17.0, "RPBE": 15.57}, "methods_on_its_sign": "they agree", "starting_places_with_no_like_atom_within_1_Å": "1 B", "net_moment_before_and_after_μB": [0.0, 1.0]}, "starting_structure": {"about": "36 atoms at and beneath the first contact, relaxed in r²SCAN. All places are in Cartesian Å, with x and y from the aim, and z from the host's top. The line of flight crosses x = y = 0 at z = 0.00.", "cell": [[18.754, -10.828, 0.0], [0.0, 21.655, 0.0], [0.0, 0.0, 14.0]], "r²SCAN_gap_on_these_k-points_eV": 5.44, "atoms": ["B -0.09 -0.03 0.00", "N 1.16 -0.76 0.00", "N -0.09 1.41 0.00", "N -1.34 -0.76 0.00", "B 2.41 -0.03 0.00", "B 1.16 2.13 0.00", "B 1.16 -2.20 0.00", "B -1.34 2.13 0.00", "B -1.34 -2.20 0.00", "B -2.59 -0.03 0.00", "N 2.41 1.41 0.00", "N -0.09 -2.92 0.00", "N -2.59 1.41 0.00", "N 3.66 -0.76 0.00", "N 1.16 3.58 0.00", "N 2.41 -2.92 0.00", "N -1.34 3.58 0.00", "N -2.59 -2.92 0.00", "N -3.84 -0.76 0.00", "B 3.66 2.13 0.00", "B 3.66 -2.20 0.00", "B -0.09 4.30 0.00", "B -0.09 -4.36 0.00", "B -3.84 2.13 0.00", "B -3.84 -2.20 0.00", "B 4.91 -0.03 0.00", "B 2.41 4.30 0.00", "B 2.41 -4.36 0.00", "B -2.59 4.30 0.00", "B -2.59 -4.36 0.00", "B -5.10 -0.03 0.00", "N 4.91 1.41 0.00", "N 3.66 3.58 0.00", "N 1.16 -5.09 0.00", "N -3.84 3.58 0.00", "N -1.34 -5.09 0.00"]}, "run_times": ["r²SCAN relaxation in VASP (150 atoms): 1,069 s on 32 vCPUs (AMD EPYC).", "single points of a free atom or molecule in VASP, in several spin states (r²SCAN), 2 runs (1 atoms): 32 to 53 s each on 16 vCPUs (AMD EPYC).", "a leg of a r²SCAN trajectory in VASP, 5 runs (151 atoms): 3,233 to 7,453 s each on 32 vCPUs (AMD EPYC, Intel Xeon).", "r²SCAN relaxation in VASP, after an impact (149 atoms): 5,322 s on 32 vCPUs (AMD EPYC).", "single points in VASP (r²SCAN, r²SCAN+rVV10, PBEsol, RPBE), 3 runs (149 to 151 atoms): 337 to 821 s each on 32 vCPUs (AMD EPYC, Intel Xeon).", "single points of a free atom or molecule in VASP, in several spin states (r²SCAN, r²SCAN+rVV10, PBEsol, RPBE), 2 runs (1 atoms): 54 to 72 s each on 16 vCPUs (AMD EPYC, Intel Xeon).", "single point in VASP (r²SCAN), 2 runs (149 to 150 atoms): 691 to 856 s each on 32 vCPUs (AMD EPYC, Intel Xeon).", "r²SCAN single point in VASP, with Bader's charges by critic2 (150 atoms): 297 s on 32 vCPUs (Intel Xeon)."]}